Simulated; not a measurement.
{"subject": "Diffusion of Ti along the coincidence interface of Cu(111) with two sheets of graphene", "series": ["Solutes and the host's own atoms diffusing along the coincidence interface of Cu(111) with two sheets of graphene, in which the moving element changes", "Diffusion of Ti along interfaces of Cu (fcc), in which the liner or cap changes"], "method": "Plane-wave PAW r²SCAN+rVV10, at a cutoff of 450 eV, with no spin–orbit coupling, zero-point energy, tunnelling or entropy. The periodic cell has 136 sites and one defect, 8.7 Å from its images. Its size is fixed, as are the atoms at its second interface, 15.5 Å away through the Cu and 6.6 Å on the other side. The sheets were kept from sliding as a whole. The perfect crystal's cell has 108 sites, and meshes that are about as dense. A learned potential proposed the defect's forms and the hops between them, some of several atoms at once, from 4.5 Å into the Cu, where heights are negative, to 1.0 Å beyond the interface. The guest wasn't tried on the sites of the C or inside that, where it may lie lower. An optimiser of ours then relaxed on r²SCAN+rVV10's forces the forms that might be lowest, and the forms and saddles of the lowest routes, aiming at 0.03 eV/Å, on 6 k-points and with a Gaussian smearing of 0.25 eV. Hops in which atoms pass from site to site in a ring round the cell were left out. Each relaxed hop was traced from end to end, in steps that move no atom by more than about 1 Å, so a short one may have no points but its ends and its top. No frequencies were calculated. Each energy is a single point on 36 k-points, with a search for lower electronic states, extrapolated from a smearing of 0.15 eV. There the program solves a few k-points and interpolates to the rest, and the search's trials take a coarser mesh. The other methods are such single points on r²SCAN+rVV10's deciding structures, on 36 k-points, scaled to their own volume of Cu: rev-vdW-DF2 (390 eV, lengths × 1.0138) and RPBE+D4 (390 eV, lengths × 0.998). Lengths, charges and moments are r²SCAN+rVV10's. A route is a chain of hops that carries Ti on without end, at least partly along the named direction, and its migration barrier is its highest point over that defect's lowest form. A guest and its vacancy or extra atom travel together, within about half the cell's width, so routes on which they part are left out. Each activation energy counts from the lowest state in its own cell, so where the interface binds the mover it can have a higher one than the crystal and still carry more. An activation energy adds the cost of forming that defect from the lowest state of Ti in the same cell, with the host's atoms taken from or given to the perfect crystal.", "known_errors": "In random cases without a gap, a second search, twice as hard and on another potential, changed the easiest direction's value by 0.03 eV on average (2% of the mean value), and by over 0.1 eV in 4 of 32, and the other direction's by 0.02 eV on average (1% of the mean value), and by over 0.1 eV in 3 of 32. In tests, mostly of metals' grain boundaries, a new search in a cell of about twice the area changed the easiest direction's value by 0.15 eV on average (8% of the mean value), and by over 0.1 eV in 7 of 12, and the other direction's by 0.13 eV on average (6% of the mean value), and by over 0.1 eV in 3 of 11. One ordered boundary or interface at 0 K isn't a real one, which is more disordered and has many routes.", "lab_check": "This sort missed its lab check, of activation energies along wires' interfaces. Differences between liners or caps were off by 0.39 eV, or 128% of their measured size. Real liners and caps are often amorphous, and ours are crystals.", "clean_interface": {"method": "r²SCAN+rVV10", "surface_cells_of_wire_and_partner": [12, 13], "angle_between_their_shortest_lattice_vectors_deg": 16.1, "wire_strain_percent": 0, "partner_principal_strains_percent": [-1.5, -1.5], "wire_thickness_A": 15.5, "partner_thickness_A": 6.6, "wire_atoms_in_a_full_layer": 12, "wire_atoms_added_at_the_interface": 0, "wires_outer_layers": [{"atoms": 12, "spacing_from_the_partners_first_layer_A": 3.26}], "pairs_across_the_interface": {"Cu-C": {"shortest_A": 3.28}}, "work_of_separation_J_m2": 0.49, "work_of_parting_one_layer_within_the_wire_J_m2": 3.25, "found_by": "learned potentials' searches over translations and the number of the wire's atoms, with the lowest forms relaxed in r²SCAN+rVV10. The orientation and termination were chosen, and the interface was kept sharp."}, "doubts": ["Some of these results are doubtful; see the notes after them."], "in_the_perfect_crystal": [{"defect": "Ti on a site", "searched": {"PET-MAD": {"starts": 5, "forms": 1}, "r²SCAN+rVV10": {"forms": 1}}, "forms": [{"form": "A", "Ti": {"neighbours_A": {"Cu": [2.56, 2.56, 2.56, 2.56, 2.56, 2.56, 2.56, 2.56, 2.56, 2.56, 2.56, 2.56]}, "next_atom_beyond_those_A": 3.55, "Voronoi_volume_A3": 11.9, "from_the_nearest_Cu_site_A": 0.0, "Bader_charge_e": 1.39, "moment_muB": 0.0}, "over_the_lowest_form_eV": {"r²SCAN+rVV10": 0.0}}], "lowest_form_over_the_lowest_state_of_Ti_here_eV": {"r²SCAN+rVV10": 0.0, "rev-vdW-DF2": 0.0, "RPBE+D4": 0.0}}, {"defect": "Ti in place of Cu, with one Cu vacancy", "searched": {"PET-MAD": {"starts": 20, "forms": 7, "paths": 18}, "r²SCAN+rVV10": {"forms": 7, "paths": 2, "further_tops_looked_at": 2}}, "forms": [{"form": "A", "Ti": {"neighbours_A": {"Cu": [2.55, 2.56, 2.56, 2.56, 2.56, 2.56, 2.56, 2.56, 2.56, 2.57, 2.57, 2.57]}, "next_atom_beyond_those_A": 3.54, "Voronoi_volume_A3": 11.9, "from_the_nearest_Cu_site_A": 0.02, "Bader_charge_e": 1.39, "moment_muB": 0.0}, "emptiest_Cu_site_before_it_was_emptied": {"neighbours_A": {"Cu": [2.52, 2.52, 2.52, 2.52, 2.52, 2.52, 2.52, 2.52, 2.52, 2.52, 2.52, 2.52]}, "next_atom_beyond_those_A": 3.56, "Voronoi_volume_A3": 11.3}, "nearest_atom_to_that_site_now_A": 2.45, "Ti_to_that_A": 4.34, "over_the_lowest_form_eV": {"r²SCAN+rVV10": 0.0}}, {"form": "B", "Ti": {"neighbours_A": {"Cu": [2.51, 2.51, 2.51, 2.51, 2.55, 2.55, 2.62, 2.62, 2.62, 2.62, 2.67]}, "next_atom_beyond_those_A": 3.37, "Voronoi_volume_A3": 13.1, "from_the_nearest_Cu_site_A": 0.17, "Bader_charge_e": 1.39, "moment_muB": 0.0}, "emptiest_Cu_site_before_it_was_emptied": {"neighbours_A": {"Cu": [2.52, 2.52, 2.52, 2.52, 2.52, 2.52, 2.52, 2.52, 2.52, 2.52, 2.52, 2.52]}, "next_atom_beyond_those_A": 3.56, "Voronoi_volume_A3": 11.3}, "nearest_atom_to_that_site_now_A": 2.34, "Ti_to_that_A": 2.34, "over_the_lowest_form_eV": {"r²SCAN+rVV10": 0.01}}, {"form": "C", "Ti": {"neighbours_A": {"Cu": [2.56, 2.56, 2.56, 2.56, 2.56, 2.56, 2.56, 2.56, 2.57, 2.57, 2.57, 2.57]}, "next_atom_beyond_those_A": 3.55, "Voronoi_volume_A3": 11.9, "from_the_nearest_Cu_site_A": 0.01, "Bader_charge_e": 1.39, "moment_muB": 0.0}, "emptiest_Cu_site_before_it_was_emptied": {"neighbours_A": {"Cu": [2.52, 2.52, 2.52, 2.52, 2.52, 2.52, 2.52, 2.52, 2.52, 2.52, 2.52, 2.52]}, "next_atom_beyond_those_A": 3.56, "Voronoi_volume_A3": 11.3}, "nearest_atom_to_that_site_now_A": 2.47, "Ti_to_that_A": 6.65, "over_the_lowest_form_eV": {"r²SCAN+rVV10": 0.01}}, {"form": "D", "Ti": {"neighbours_A": {"Cu": [2.55, 2.55, 2.55, 2.55, 2.56, 2.56, 2.56, 2.56, 2.56, 2.56, 2.56, 2.56]}, "next_atom_beyond_those_A": 3.55, "Voronoi_volume_A3": 11.8, "from_the_nearest_Cu_site_A": 0.0, "Bader_charge_e": 1.39, "moment_muB": 0.0}, "emptiest_Cu_site_before_it_was_emptied": {"neighbours_A": {"Cu": [2.52, 2.52, 2.52, 2.52, 2.52, 2.52, 2.52, 2.52, 2.52, 2.52, 2.52, 2.52]}, "next_atom_beyond_those_A": 3.56, "Voronoi_volume_A3": 11.3}, "nearest_atom_to_that_site_now_A": 2.47, "Ti_to_that_A": 3.56, "over_the_lowest_form_eV": {"r²SCAN+rVV10": 0.08}}], "lowest_form_over_the_lowest_state_of_Ti_here_eV": {"r²SCAN+rVV10": 1.22, "rev-vdW-DF2": 1.09, "RPBE+D4": 1.64}, "main_hops": [{"hop": 1, "between_forms": ["B", "B"], "atoms_that_move_A": [["Ti", 2.17]], "Ti_at_the_top": {"neighbours_A": {"Cu": [2.39, 2.4, 2.4, 2.4, 2.74, 2.74, 2.74, 2.74]}, "next_atom_beyond_those_A": 3.26, "Voronoi_volume_A3": 14.7, "Bader_charge_e": 1.41, "moment_muB": 0.0}, "top_over_its_two_ends_eV": {"r²SCAN+rVV10": [0.57, 0.57]}, "top_over_the_lowest_form_eV": {"r²SCAN+rVV10": 0.58}}, {"hop": 2, "between_forms": ["A", "B"], "atoms_that_move_A": [["Cu", 2.43]], "Cu_at_the_top": {"neighbours_A": {"Cu": [2.32, 2.32, 2.32, 2.33]}, "next_atom_beyond_those_A": 2.67, "Voronoi_volume_A3": 14.2, "Bader_charge_e": 0.05, "moment_muB": 0.0}, "top_over_its_two_ends_eV": {"r²SCAN+rVV10": [0.75, 0.75]}, "top_over_the_lowest_form_eV": {"r²SCAN+rVV10": 0.75}}], "lowest_route_in_any_direction": {"hops_in_a_repeat": 9, "repeat_A": 2.52, "highest_hop": 2, "migration_barrier_eV": {"r²SCAN+rVV10": 0.75, "rev-vdW-DF2": 0.68, "RPBE+D4": 0.76}}}, {"defect": "Ti as an interstitial, or on a site beside an interstitial Cu atom", "not_calculated": "The learned potential put this defect's forms, and any routes that it found, over 1 eV above another's."}], "at_the_interface": [{"defect": "Ti on a site", "searched": {"PET-MAD": {"starts": 24, "forms": 8}, "r²SCAN+rVV10": {"forms": 6}}, "forms": [{"form": "A", "Ti": {"height_A": -0.67, "neighbours_A": {"C": [2.5, 2.51, 2.58, 2.59, 2.66, 2.66], "Cu": [2.64, 2.65, 2.67, 2.69, 2.72, 2.73]}, "next_atom_beyond_those_A": 3.2, "Voronoi_volume_A3": 14.2, "from_the_nearest_Cu_site_A": 0.99, "Bader_charge_e": 1.33, "moment_muB": 0.94}, "over_the_lowest_form_eV": {"r²SCAN+rVV10": 0.0}}], "lowest_form_over_the_lowest_state_of_Ti_here_eV": {"r²SCAN+rVV10": 0.0, "RPBE+D4": 0.0}}, {"defect": "Ti in place of Cu, with one Cu vacancy", "searched": {"PET-MAD": {"starts": 216, "forms": 184, "paths": 537}, "r²SCAN+rVV10": {"forms": 50, "paths": 18, "further_tops_looked_at": 22}}, "forms": [{"form": "A", "Ti": {"height_A": -3.53, "neighbours_A": {"Cu": [2.49, 2.52, 2.53, 2.54, 2.55, 2.56, 2.56, 2.56, 2.56, 2.62, 2.62, 2.63]}, "next_atom_beyond_those_A": 3.44, "Voronoi_volume_A3": 11.9, "from_the_nearest_Cu_site_A": 0.13, "Bader_charge_e": 1.4, "moment_muB": 0.0}, "emptiest_Cu_site_before_it_was_emptied": {"height_A": -1.63, "neighbours_A": {"Cu": [2.5, 2.5, 2.5, 2.52, 2.52, 2.52, 2.52, 2.52, 2.52]}, "next_atom_beyond_those_A": 3.43, "Voronoi_volume_A3": 14.2}, "nearest_atom_to_that_site_now_A": 2.39, "Ti_to_that_A": 4.27, "over_the_lowest_form_eV": {"r²SCAN+rVV10": 0.0}}, {"form": "B", "Ti": {"height_A": -3.54, "neighbours_A": {"Cu": [2.49, 2.52, 2.53, 2.54, 2.55, 2.56, 2.56, 2.56, 2.56, 2.61, 2.62, 2.63]}, "next_atom_beyond_those_A": 3.45, "Voronoi_volume_A3": 11.9, "from_the_nearest_Cu_site_A": 0.13, "Bader_charge_e": 1.4, "moment_muB": 0.0}, "emptiest_Cu_site_before_it_was_emptied": {"height_A": -1.63, "neighbours_A": {"Cu": [2.5, 2.5, 2.5, 2.51, 2.52, 2.52, 2.52, 2.52, 2.52]}, "next_atom_beyond_those_A": 3.35, "Voronoi_volume_A3": 14.2}, "nearest_atom_to_that_site_now_A": 2.4, "Ti_to_that_A": 4.27, "over_the_lowest_form_eV": {"r²SCAN+rVV10": 0.02}}, {"form": "C", "Ti": {"height_A": -3.39, "neighbours_A": {"Cu": [2.49, 2.49, 2.51, 2.52, 2.55, 2.55, 2.61, 2.61, 2.69, 2.7, 2.73]}, "next_atom_beyond_those_A": 3.29, "Voronoi_volume_A3": 13.4, "from_the_nearest_Cu_site_A": 0.28, "Bader_charge_e": 1.4, "moment_muB": 0.0}, "emptiest_Cu_site_before_it_was_emptied": {"height_A": -1.63, "neighbours_A": {"Cu": [2.5, 2.5, 2.5, 2.52, 2.52, 2.52, 2.52, 2.52, 2.52]}, "next_atom_beyond_those_A": 3.28, "Voronoi_volume_A3": 14.2}, "nearest_atom_to_that_site_now_A": 2.24, "Ti_to_that_A": 2.24, "over_the_lowest_form_eV": {"r²SCAN+rVV10": 0.08}}, {"form": "D", "Ti": {"height_A": -3.54, "neighbours_A": {"Cu": [2.49, 2.49, 2.5, 2.5, 2.56, 2.58, 2.61, 2.64, 2.65, 2.7, 2.7]}, "next_atom_beyond_those_A": 3.16, "Voronoi_volume_A3": 13.3, "from_the_nearest_Cu_site_A": 0.26, "Bader_charge_e": 1.4, "moment_muB": -0.0}, "emptiest_Cu_site_before_it_was_emptied": {"height_A": -3.66, "neighbours_A": {"Cu": [2.5, 2.5, 2.5, 2.51, 2.51, 2.51, 2.52, 2.52, 2.52, 2.52, 2.52, 2.52]}, "next_atom_beyond_those_A": 3.54, "Voronoi_volume_A3": 11.2}, "nearest_atom_to_that_site_now_A": 2.3, "Ti_to_that_A": 2.3, "over_the_lowest_form_eV": {"r²SCAN+rVV10": 0.09}}, {"form": "E", "Ti": {"height_A": -3.53, "neighbours_A": {"Cu": [2.49, 2.49, 2.5, 2.5, 2.57, 2.59, 2.61, 2.64, 2.65, 2.7, 2.71]}, "next_atom_beyond_those_A": 3.17, "Voronoi_volume_A3": 13.3, "from_the_nearest_Cu_site_A": 0.25, "Bader_charge_e": 1.4, "moment_muB": -0.0}, "emptiest_Cu_site_before_it_was_emptied": {"height_A": -3.66, "neighbours_A": {"Cu": [2.5, 2.5, 2.5, 2.51, 2.51, 2.51, 2.52, 2.52, 2.52, 2.52, 2.52, 2.52]}, "next_atom_beyond_those_A": 3.54, "Voronoi_volume_A3": 11.2}, "nearest_atom_to_that_site_now_A": 2.3, "Ti_to_that_A": 2.3, "over_the_lowest_form_eV": {"r²SCAN+rVV10": 0.09}}, {"form": "F", "Ti": {"height_A": -3.53, "neighbours_A": {"Cu": [2.49, 2.49, 2.5, 2.5, 2.56, 2.59, 2.61, 2.64, 2.65, 2.7, 2.71]}, "next_atom_beyond_those_A": 3.17, "Voronoi_volume_A3": 13.2, "from_the_nearest_Cu_site_A": 0.26, "Bader_charge_e": 1.4, "moment_muB": -0.0}, "emptiest_Cu_site_before_it_was_emptied": {"height_A": -3.66, "neighbours_A": {"Cu": [2.5, 2.5, 2.5, 2.51, 2.51, 2.51, 2.52, 2.52, 2.52, 2.52, 2.52, 2.52]}, "next_atom_beyond_those_A": 3.54, "Voronoi_volume_A3": 11.2}, "nearest_atom_to_that_site_now_A": 2.29, "Ti_to_that_A": 2.29, "over_the_lowest_form_eV": {"r²SCAN+rVV10": 0.09}}, {"form": "G", "Ti": {"height_A": -3.56, "neighbours_A": {"Cu": [2.51, 2.51, 2.52, 2.55, 2.56, 2.56, 2.56, 2.56, 2.57, 2.61, 2.61, 2.61]}, "next_atom_beyond_those_A": 3.47, "Voronoi_volume_A3": 11.9, "from_the_nearest_Cu_site_A": 0.1, "Bader_charge_e": 1.4, "moment_muB": 0.0}, "emptiest_Cu_site_before_it_was_emptied": {"height_A": -3.66, "neighbours_A": {"Cu": [2.5, 2.5, 2.5, 2.51, 2.51, 2.51, 2.52, 2.52, 2.52, 2.52, 2.52, 2.52]}, "next_atom_beyond_those_A": 3.55, "Voronoi_volume_A3": 11.2}, "nearest_atom_to_that_site_now_A": 2.43, "Ti_to_that_A": 4.36, "over_the_lowest_form_eV": {"r²SCAN+rVV10": 0.14}}], "lowest_form_over_the_lowest_state_of_Ti_here_eV": {"r²SCAN+rVV10": 0.98, "RPBE+D4": 1.17}, "main_hops": [{"hop": 1, "between_forms": ["E", "F"], "atoms_that_move_A": [["Ti", 2.07]], "Ti_at_the_top": {"height_A": -3.29, "neighbours_A": {"Cu": [2.35, 2.43, 2.46, 2.59, 2.65, 2.66, 2.9, 2.92, 2.95, 2.96]}, "next_atom_beyond_those_A": 3.2, "Voronoi_volume_A3": 15.0, "Bader_charge_e": 1.44, "moment_muB": 0.0}, "top_over_its_two_ends_eV": {"r²SCAN+rVV10": [0.33, 0.33]}, "top_over_the_lowest_form_eV": {"r²SCAN+rVV10": 0.42}}, {"hop": 2, "between_forms": ["A", "one that isn't listed"], "atoms_that_move_A": [["Cu", 2.38]], "Cu_at_the_top": {"height_A": -2.61, "neighbours_A": {"Cu": [2.34, 2.34, 2.34, 2.36, 2.67, 2.67, 2.72, 2.72]}, "next_atom_beyond_those_A": 3.21, "Voronoi_volume_A3": 15.0, "Bader_charge_e": 0.04, "moment_muB": 0.0}, "top_over_the_lowest_form_eV": {"r²SCAN+rVV10": 0.6}}, {"hop": 3, "between_forms": ["one that isn't listed", "G"], "atoms_that_move_A": [["Cu", 2.38]], "Cu_at_the_top": {"height_A": -2.61, "neighbours_A": {"Cu": [2.34, 2.34, 2.34, 2.36, 2.67, 2.67, 2.72, 2.72]}, "next_atom_beyond_those_A": 3.21, "Voronoi_volume_A3": 15.1, "Bader_charge_e": 0.04, "moment_muB": -0.0}, "top_over_the_lowest_form_eV": {"r²SCAN+rVV10": 0.6}}, {"hop": 4, "between_forms": ["one that isn't listed", "one that isn't listed"], "atoms_that_move_A": [["Cu", 2.39]], "Cu_at_the_top": {"height_A": -2.61, "neighbours_A": {"Cu": [2.34, 2.34, 2.34, 2.35, 2.66, 2.67, 2.72, 2.73]}, "next_atom_beyond_those_A": 3.21, "Voronoi_volume_A3": 15.0, "Bader_charge_e": 0.04, "moment_muB": 0.0}, "top_over_the_lowest_form_eV": {"r²SCAN+rVV10": 0.61}}, {"hop": 5, "between_forms": ["B", "G"], "atoms_that_move_A": [["Cu", 2.39]], "Cu_at_the_top": {"height_A": -2.61, "neighbours_A": {"Cu": [2.34, 2.34, 2.34, 2.35, 2.66, 2.67, 2.72, 2.72]}, "next_atom_beyond_those_A": 3.21, "Voronoi_volume_A3": 15.0, "Bader_charge_e": 0.04, "moment_muB": 0.0}, "top_over_its_two_ends_eV": {"r²SCAN+rVV10": [0.6, 0.47]}, "top_over_the_lowest_form_eV": {"r²SCAN+rVV10": 0.62}}], "lowest_route_along_[-101]": {"hops_in_a_repeat": 30, "repeat_A": {"[-101]": 7.55, "[1-21]": 4.36}, "highest_hop": 5, "migration_barrier_eV": {"r²SCAN+rVV10": 0.62, "rev-vdW-DF2": 0.54, "RPBE+D4": 0.71}}, "lowest_route_along_[1-21]": {"hops_in_a_repeat": 30, "repeat_A": {"[-101]": 7.55, "[1-21]": 4.36}, "highest_hop": 5, "migration_barrier_eV": {"r²SCAN+rVV10": 0.62, "rev-vdW-DF2": 0.54, "RPBE+D4": 0.71}}}, {"defect": "Ti as an interstitial, or on a site beside an interstitial Cu atom", "searched": {"PET-MAD": {"starts": 146, "forms": 60, "paths": 830}, "r²SCAN+rVV10": {"forms": 5, "paths": 4, "further_tops_looked_at": 11}}, "forms": [{"form": "A", "Ti": {"height_A": 0.01, "neighbours_A": {"C": [2.32, 2.33, 2.33, 2.33, 2.33, 2.33], "Cu": [2.4, 2.41, 2.41]}, "next_atom_beyond_those_A": 3.28, "Voronoi_volume_A3": 13.7, "from_the_nearest_Cu_site_A": 2.18, "Bader_charge_e": 1.37, "moment_muB": 1.06}, "over_the_lowest_form_eV": {"r²SCAN+rVV10": 0.0}}, {"form": "B", "Ti": {"height_A": 0.0, "neighbours_A": {"Cu": [2.32, 2.43, 2.5], "C": [2.32, 2.33, 2.34, 2.34, 2.34, 2.34]}, "next_atom_beyond_those_A": 3.05, "Voronoi_volume_A3": 13.8, "from_the_nearest_Cu_site_A": 1.96, "Bader_charge_e": 1.36, "moment_muB": 1.02}, "over_the_lowest_form_eV": {"r²SCAN+rVV10": 0.01}}, {"form": "C", "Ti": {"height_A": 0.01, "neighbours_A": {"Cu": [2.29, 2.47, 2.61, 2.9], "C": [2.32, 2.32, 2.33, 2.34, 2.34, 2.35]}, "next_atom_beyond_those_A": 3.27, "Voronoi_volume_A3": 13.9, "from_the_nearest_Cu_site_A": 1.85, "Bader_charge_e": 1.36, "moment_muB": 1.08}, "over_the_lowest_form_eV": {"r²SCAN+rVV10": 0.03}}], "lowest_form_over_the_lowest_state_of_Ti_here_eV": {"r²SCAN+rVV10": 0.81, "RPBE+D4": 1.24}, "main_hops": [{"hop": 1, "between_forms": ["one that isn't listed", "one that isn't listed"], "atoms_that_move_A": [["Ti", 2.43]], "Ti_at_the_top": {"height_A": -0.02, "neighbours_A": {"C": [2.19, 2.21, 2.52, 2.6, 2.69], "Cu": [2.31, 2.42, 2.63]}, "next_atom_beyond_those_A": 2.76, "Voronoi_volume_A3": 14.6, "Bader_charge_e": 1.34, "moment_muB": 1.05}, "top_over_the_lowest_form_eV": {"r²SCAN+rVV10": 0.41}}, {"hop": 2, "between_forms": ["one that isn't listed", "C"], "atoms_that_move_A": [["Ti", 2.41]], "Ti_at_the_top": {"height_A": -0.03, "neighbours_A": {"C": [2.2, 2.2, 2.56, 2.58, 2.7, 2.73], "Cu": [2.3, 2.46, 2.5]}, "next_atom_beyond_those_A": 2.98, "Voronoi_volume_A3": 14.6, "Bader_charge_e": 1.33, "moment_muB": 1.03}, "top_over_the_lowest_form_eV": {"r²SCAN+rVV10": 0.46}}, {"hop": 3, "between_forms": ["A", "C"], "atoms_that_move_A": [["Ti", 2.41]], "Ti_at_the_top": {"height_A": -0.04, "neighbours_A": {"C": [2.16, 2.26, 2.51, 2.55], "Cu": [2.35, 2.38, 2.47]}, "next_atom_beyond_those_A": 2.76, "Voronoi_volume_A3": 14.6, "Bader_charge_e": 1.33, "moment_muB": 1.03}, "top_over_its_two_ends_eV": {"r²SCAN+rVV10": [0.5, 0.47]}, "top_over_the_lowest_form_eV": {"r²SCAN+rVV10": 0.5}}], "lowest_route_along_[-101]": {"hops_in_a_repeat": 5, "repeat_A": {"[-101]": 7.55, "[1-21]": 4.36}, "highest_hop": 3, "migration_barrier_eV": {"r²SCAN+rVV10": 0.5, "rev-vdW-DF2": 0.56, "RPBE+D4": 0.3}}, "lowest_route_along_[1-21]": {"hops_in_a_repeat": 5, "repeat_A": {"[-101]": 7.55, "[1-21]": 4.36}, "highest_hop": 3, "migration_barrier_eV": {"r²SCAN+rVV10": 0.5, "rev-vdW-DF2": 0.56, "RPBE+D4": 0.3}}}], "result": {"in the perfect crystal": {"carried_in_r²SCAN+rVV10_by": "Ti in place of Cu, with one Cu vacancy", "activation_energy_eV": {"r²SCAN+rVV10": 1.98, "rev-vdW-DF2": 1.77, "RPBE+D4": 2.4}}, "along [-101]": {"carried_in_r²SCAN+rVV10_by": "Ti as an interstitial, or on a site beside an interstitial Cu atom", "activation_energy_eV": {"r²SCAN+rVV10": 1.3, "RPBE+D4": 1.54}}, "along [1-21]": {"carried_in_r²SCAN+rVV10_by": "Ti as an interstitial, or on a site beside an interstitial Cu atom", "activation_energy_eV": {"r²SCAN+rVV10": 1.3, "RPBE+D4": 1.54}}, "segregation_energy_eV_negative_if_bound": {"r²SCAN+rVV10": -0.09, "RPBE+D4": -0.2}, "easiest_top_over_the_lowest_state_in_the_perfect_crystal_eV": {"r²SCAN+rVV10": 1.21, "RPBE+D4": 1.34}, "easiest_direction_less_the_perfect_crystal_eV": {"r²SCAN+rVV10": -0.67, "RPBE+D4": -0.86}, "agreement": "The methods agree on the sign. In r²SCAN+rVV10 and RPBE+D4 the activation energy is lower along the interface. They span 0.19 eV, or 22% of the largest.", "with_the_segregation_energy_counted": {"about": "That difference plus the segregation energy is the change in the activation energy of the flux of Ti, while it's dilute and in equilibrium with the perfect crystal. A strongly bound one soon fills its sites, and then gains less.", "easiest_direction_less_the_perfect_crystal_eV": {"r²SCAN+rVV10": -0.77, "RPBE+D4": -1.05}, "agreement": "The methods agree on the sign. In r²SCAN+rVV10 and RPBE+D4 that flux has a lower activation energy along the interface. They span 0.28 eV, or 27% of the largest."}, "log10_rates": {"about": "The common logarithm of (kT/h) exp(−E/kT), per second, with that activation energy as E. The prefactor is assumed, and entropies and correlation are left out, so it may be off by a few powers of ten.", "at_100_C": {"easiest direction": {"r²SCAN+rVV10": -4.7, "RPBE+D4": -7.9, "spread": 3.2}, "perfect crystal": {"r²SCAN+rVV10": -13.9, "rev-vdW-DF2": -11.0, "RPBE+D4": -19.5, "spread": 8.5}}, "at_400_C": {"easiest direction": {"r²SCAN+rVV10": 3.4, "RPBE+D4": 1.6, "spread": 1.8}, "perfect crystal": {"r²SCAN+rVV10": -1.7, "rev-vdW-DF2": -0.1, "RPBE+D4": -4.8, "spread": 4.7}}}}, "structures": {"of": "Ti as an interstitial, or on a site beside an interstitial Cu atom, at the interface, relaxed in r²SCAN+rVV10", "cell_A": [[7.5521, 4.3602, 0.0], [-7.5521, 4.3602, 0.0], [0.0, 0.0, 22.0995]], "interface_at_z_A": 11.05, "symbols": "C C C C C C C C C C C C C C C C C C C C C C C C C C Cu Cu Cu Cu Cu Cu Cu Cu Cu Cu Cu Cu C C C C C C C C C C C C C C C C C C C C C C C C C C Cu Cu Cu Cu Cu Cu Cu Cu Cu Cu Cu Cu Cu Cu Cu Cu Cu Cu Cu Cu Cu Cu Cu Cu Cu Cu Cu Cu Cu Cu Cu Cu Cu Cu Cu Cu Cu Cu Cu Cu Cu Cu Cu Cu Cu Cu Cu Cu Cu Cu Cu Cu Cu Cu Cu Cu Cu Cu Cu Cu Cu Cu Cu Cu Cu Cu Cu Cu Cu Cu Cu Cu Ti", "lowest_form_A": [[5.22, 5.0, 16.0], [4.83, 3.66, 16.0], [2.9, 5.67, 15.99], [2.51, 4.33, 15.99], [3.48, 3.32, 15.99], [3.09, 1.98, 15.99], [0.57, 6.34, 15.98], [0.19, 5.0, 15.98], [1.15, 3.99, 15.98], [0.77, 2.65, 15.99], [1.73, 1.64, 15.99], [1.35, 0.3, 15.99], [5.8, 2.65, 15.99], [5.41, 1.31, 15.99], [6.38, 0.3, 15.98], [6.0, -1.04, 15.99], [6.96, -2.05, 15.99], [6.58, -3.39, 16.0], [7.54, 4.33, 15.99], [7.16, 2.98, 15.99], [4.06, 0.97, 15.99], [3.67, -0.37, 15.99], [4.64, -1.38, 15.99], [4.25, 6.0, 16.0], [2.32, -0.7, 15.99], [1.93, 6.67, 15.99], [3.96, 5.72, 19.25], [2.7, -0.82, 19.25], [0.18, 7.9, 19.25], [6.48, -3.0, 19.25], [5.22, -0.82, 19.25], [1.45, 1.36, 19.25], [0.19, 3.54, 19.26], [6.48, 1.36, 19.26], [3.96, 1.36, 19.25], [2.7, 3.54, 19.25], [1.44, 5.73, 19.26], [5.22, 3.54, 19.25], [5.21, 5.01, 12.77], [3.86, 4.67, 12.79], [2.9, 5.68, 12.82], [1.54, 5.35, 12.92], [3.47, 3.33, 12.78], [2.12, 2.99, 12.8], [0.57, 6.36, 12.91], [6.75, 1.66, 12.91], [1.15, 3.99, 12.91], [7.34, -0.71, 12.92], [1.73, 1.65, 12.76], [0.37, 1.32, 12.78], [5.78, 2.67, 12.81], [4.43, 2.33, 12.78], [6.36, 0.31, 12.91], [5.01, -0.02, 12.8], [6.95, -2.05, 12.82], [5.6, -2.37, 12.79], [7.54, 4.34, 12.78], [6.18, 4.0, 12.79], [4.05, 0.98, 12.76], [2.69, 0.65, 12.74], [4.63, -1.37, 12.78], [3.28, -1.7, 12.78], [2.31, -0.69, 12.77], [0.96, 7.7, 12.8], [5.22, 5.0, 21.27], [3.96, -1.54, 21.27], [1.44, 7.18, 21.27], [0.18, 0.64, 21.27], [6.48, -1.54, 21.27], [2.7, 0.64, 21.27], [1.44, 2.82, 21.27], [0.18, 5.0, 21.27], [5.22, 0.64, 21.27], [3.96, 2.82, 21.27], [2.7, 5.0, 21.27], [6.48, 2.82, 21.27], [6.48, 4.27, 1.2], [5.22, -2.27, 1.2], [2.71, 6.46, 1.2], [1.45, -0.09, 1.2], [0.19, 2.09, 1.2], [3.96, -0.09, 1.2], [2.7, 2.09, 1.21], [1.44, 4.27, 1.2], [6.48, -0.09, 1.2], [5.22, 2.1, 1.2], [3.96, 4.27, 1.2], [0.19, 6.45, 1.2], [0.19, 7.9, 3.24], [6.48, -3.0, 3.25], [3.97, 5.73, 3.25], [2.71, -0.81, 3.25], [1.44, 1.36, 3.25], [5.23, -0.81, 3.24], [3.96, 1.37, 3.25], [2.7, 3.55, 3.24], [0.19, 3.54, 3.23], [6.48, 1.37, 3.23], [5.21, 3.55, 3.25], [1.45, 5.73, 3.23], [1.45, 7.18, 5.27], [0.18, 0.61, 5.28], [5.22, 5.0, 5.32], [3.99, -1.52, 5.28], [2.7, 0.64, 5.32], [6.48, -1.55, 5.27], [5.21, 0.65, 5.27], [3.93, 2.83, 5.28], [1.44, 2.81, 5.27], [0.18, 5.0, 5.24], [6.47, 2.82, 5.27], [2.71, 5.01, 5.27], [2.75, 6.48, 7.27], [1.45, -0.11, 7.36], [6.48, 4.25, 7.36], [5.24, -2.26, 7.36], [3.98, -0.07, 7.36], [0.19, 2.04, 7.27], [6.48, -0.09, 7.26], [5.17, 2.12, 7.27], [2.68, 2.1, 7.36], [1.45, 4.27, 7.26], [0.19, 6.46, 7.26], [3.94, 4.29, 7.36], [3.98, 5.75, 9.38], [2.73, -0.81, 9.39], [0.19, 7.85, 9.43], [6.49, -3.02, 9.38], [5.27, -0.78, 9.43], [1.44, 1.34, 9.39], [0.18, 3.46, 9.21], [6.4, 1.41, 9.21], [3.94, 1.39, 9.39], [2.65, 3.58, 9.43], [1.52, 5.77, 9.21], [5.19, 3.55, 9.38], [0.18, 5.0, 11.06]], "top_of_the_easiest_route_A": [[5.22, 5.0, 16.0], [4.83, 3.66, 16.0], [2.9, 5.67, 15.99], [2.51, 4.33, 15.99], [3.48, 3.32, 15.99], [3.09, 1.98, 15.99], [0.57, 6.34, 15.98], [0.19, 5.0, 15.98], [1.15, 3.99, 15.98], [0.77, 2.65, 15.99], [1.73, 1.64, 15.99], [1.35, 0.3, 15.99], [5.8, 2.65, 15.99], [5.41, 1.31, 15.99], [6.38, 0.3, 15.98], [6.0, -1.04, 15.99], [6.96, -2.05, 15.99], [6.58, -3.39, 16.0], [7.54, 4.33, 15.99], [7.16, 2.98, 15.99], [4.06, 0.97, 15.99], [3.67, -0.37, 15.99], [4.64, -1.38, 15.99], [4.25, 6.0, 16.0], [2.32, -0.7, 15.99], [1.93, 6.67, 15.99], [3.96, 5.72, 19.25], [2.7, -0.82, 19.25], [0.18, 7.9, 19.25], [6.48, -3.0, 19.25], [5.22, -0.82, 19.25], [1.45, 1.36, 19.25], [0.19, 3.54, 19.26], [6.48, 1.36, 19.26], [3.96, 1.36, 19.25], [2.7, 3.54, 19.25], [1.44, 5.73, 19.26], [5.22, 3.54, 19.25], [5.21, 5.01, 12.76], [3.86, 4.67, 12.85], [2.9, 5.68, 12.88], [1.54, 5.35, 13.04], [3.47, 3.33, 12.85], [2.12, 2.99, 12.94], [0.56, 6.35, 12.87], [6.76, 1.66, 12.83], [1.14, 4.0, 13.14], [7.34, -0.7, 12.94], [1.72, 1.65, 12.82], [0.37, 1.31, 12.82], [5.79, 2.66, 12.75], [4.43, 2.33, 12.76], [6.37, 0.32, 12.84], [5.02, -0.02, 12.74], [6.95, -2.04, 12.82], [5.6, -2.37, 12.75], [7.54, 4.34, 12.75], [6.18, 4.0, 12.74], [4.05, 0.98, 12.73], [2.69, 0.65, 12.74], [4.63, -1.36, 12.74], [3.28, -1.7, 12.77], [2.31, -0.69, 12.76], [0.96, 7.69, 12.77], [5.22, 5.0, 21.27], [3.96, -1.54, 21.27], [1.44, 7.18, 21.27], [0.19, 0.64, 21.27], [6.48, -1.54, 21.27], [2.7, 0.64, 21.27], [1.45, 2.82, 21.27], [0.19, 5.0, 21.27], [5.22, 0.64, 21.27], [3.96, 2.82, 21.27], [2.7, 5.0, 21.27], [6.48, 2.82, 21.27], [6.48, 4.29, 1.2], [5.23, -2.25, 1.2], [2.71, 6.47, 1.2], [1.45, -0.08, 1.2], [0.19, 2.1, 1.2], [3.97, -0.07, 1.2], [2.71, 2.1, 1.2], [1.45, 4.29, 1.2], [6.48, -0.07, 1.2], [5.22, 2.11, 1.2], [3.97, 4.29, 1.2], [0.19, 6.46, 1.2], [0.19, 7.92, 3.23], [6.49, -2.98, 3.24], [3.97, 5.75, 3.23], [2.71, -0.8, 3.24], [1.45, 1.38, 3.24], [5.23, -0.79, 3.23], [3.96, 1.39, 3.24], [2.71, 3.56, 3.23], [0.19, 3.56, 3.22], [6.48, 1.39, 3.23], [5.22, 3.57, 3.24], [1.45, 5.75, 3.22], [1.45, 7.2, 5.27], [0.19, 0.64, 5.27], [5.23, 5.03, 5.28], [3.99, -1.5, 5.27], [2.7, 0.65, 5.29], [6.49, -1.52, 5.27], [5.21, 0.68, 5.28], [3.96, 2.85, 5.28], [1.45, 2.84, 5.25], [0.19, 5.03, 5.24], [6.46, 2.85, 5.28], [2.72, 5.03, 5.25], [2.76, 6.5, 7.26], [1.45, -0.07, 7.35], [6.48, 4.3, 7.34], [5.25, -2.22, 7.34], [3.97, -0.05, 7.34], [0.2, 2.08, 7.26], [6.46, -0.03, 7.26], [5.22, 2.13, 7.35], [2.7, 2.11, 7.31], [1.45, 4.31, 7.26], [0.17, 6.5, 7.27], [3.98, 4.32, 7.3], [3.94, 5.76, 9.37], [2.72, -0.74, 9.38], [0.19, 7.96, 9.38], [6.46, -2.98, 9.37], [5.21, -0.77, 9.38], [1.44, 1.44, 9.39], [0.08, 3.5, 9.16], [6.55, 1.37, 9.39], [3.99, 1.41, 9.38], [2.75, 3.57, 9.28], [1.49, 5.9, 9.18], [5.24, 3.57, 9.37], [1.21, 4.41, 11.01]]}, "notes_on_the_results": {"doubts": ["For Ti on a site, at the interface: in RPBE+D4, the program warns that its dispersion energy at its lowest form may not compare with other structures'.", "For Ti as an interstitial, or on a site beside an interstitial Cu atom, at the interface: in RPBE+D4, the program warns that its dispersion energy at its highest point along [-101] may not compare with other structures'.", "For Ti as an interstitial, or on a site beside an interstitial Cu atom, at the interface: in RPBE+D4, the program warns that its dispersion energy at its highest point along [1-21] may not compare with other structures'.", "In rev-vdW-DF2, no value that counts from the lowest state at the interface is given. Another form or spin state lies over 0.05 eV below r²SCAN+rVV10's lowest there, in that method."]}, "run_times": ["r²SCAN+rVV10 stresses of the perfect crystal, for its lattice, in the DFT code (1 atoms): 5 s on 16 vCPUs (AMD EPYC).", "search for forms and paths on the learned potential PET-MAD, 25 runs (107 to 137 atoms): 2 to 3,225 s each on 8 vCPUs (AMD EPYC, Intel Xeon).", "search for forms and paths on the learned potential PET-MAD, 2 runs (135 to 137 atoms): 2,068 to 3,975 s each on 16 vCPUs (AMD EPYC).", "force constants on the learned potential PET-MAD, from which DFT's optimiser starts, 29 runs (135 to 137 atoms): 40 to 319 s each on 8 vCPUs (AMD EPYC, Intel Xeon).", "r²SCAN+rVV10 relaxations of forms, paths and saddles in the DFT code, 33 runs (135 to 137 atoms): 18 to 181 s each on one H100.", "r²SCAN+rVV10 single point, with a search for lower electronic states, in the DFT code, 26 runs (107 to 137 atoms): 26 to 51 s each on one H100.", "rev-vdW-DF2 stresses of the perfect crystal, for its lattice, in the DFT code (1 atoms): 6 s on 16 vCPUs (AMD EPYC).", "rev-vdW-DF2 single point, with a search for lower electronic states, in the DFT code, 13 runs (107 to 137 atoms): 22 to 41 s each on one H100.", "RPBE+D4 stresses of the perfect crystal, for its lattice, in the DFT code (1 atoms): 6 s on 16 vCPUs (AMD EPYC).", "RPBE+D4 single point, with a search for lower electronic states, in the DFT code, 13 runs (107 to 137 atoms): 21 to 39 s each on one H100.", "r²SCAN+rVV10 single point, with a search for lower electronic states, in the DFT code, 2 runs (108 to 136 atoms): 32 to 34 s each on one H200.", "rev-vdW-DF2 single point, with a search for lower electronic states, in the DFT code (136 atoms): 27 s on one H200.", "RPBE+D4 single point, with a search for lower electronic states, in the DFT code (136 atoms): 23 s on one H200.", "r²SCAN+rVV10 relaxations of forms, paths and saddles in the DFT code, 9 runs (107 to 108 atoms): 454 to 1,285 s each on 8 vCPUs (AMD EPYC, AMD EPYC 9755).", "rev-vdW-DF2 single point, with a search for lower electronic states, in the DFT code (108 atoms): 473 s on 8 vCPUs (AMD EPYC).", "RPBE+D4 single point, with a search for lower electronic states, in the DFT code (108 atoms): 356 s on 8 vCPUs (AMD EPYC)."]}